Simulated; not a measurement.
{"material": "amorphous Si₃₉Mg₃₇Sr₂₄ oxynitride with 21% N", "family": "silicate, aluminate and oxynitride glasses", "design": {"Al": 0, "Mg": 37, "Sr": 24, "La": 0, "Y": 0, "Sc": 0, "Ta": 0, "Ti": 0, "nitrogen": 21}, "nominal_atomic_percent": {"Si": 17.27, "Mg": 16.39, "Sr": 10.63, "O": 44.01, "N": 11.7}, "method": "One small cell of this glass, which a learned potential quenched from the melt. r²SCAN in the DFT code relaxed the atoms without spin, in a cell whose volume the potential had set, and HSE06 was run on the result. A gap lies between a cell's highest filled and lowest empty levels at Γ, so tail and defect states count. The formation energy is from the elements' crystals and O₂ and N₂ molecules, with no correction. The quench is many orders of magnitude faster than any real melt's, and the glass has no hydrogen or pores, so a deposited film may be denser or lighter. This composition may crystallise, unmix or lose nitrogen when it is really melted.", "check_against_measurements": "None of these values has been checked against measurements.", "atoms_in_the_cell": {"Mg": 13, "N": 10, "O": 35, "Si": 14, "Sr": 9}, "shows_crystalline_order": false, "formation_energy_ev_per_atom": -2.581, "r2scan_gap_ev": 3.27, "hse06_gap_ev": 4.109, "relaxation": {"converged": true, "steps": 7, "energy_change_ev": -0.126, "largest_force_left_ev_per_angstrom": 0.035}, "structure_from_the_learned_potential": {"cubic_cell_side_angstrom": 10.288, "positions_angstrom": {"Mg": [[0.408, 4.588, 7.198], [5.974, 9.224, 5.036], [0.316, 8.421, 8.407], [3.618, 3.643, 6.639], [6.821, 5.499, 1.26], [6.344, 4.305, 4.475], [2.607, 6.167, 8.126], [9.037, 8.503, 1.502], [9.022, 3.716, 4.222], [1.898, 1.722, 7.846], [5.953, 8.449, 8.659], [3.572, 5.38, 3.827], [7.625, 0.426, 3.17]], "N": [[3.477, 0.388, 8.197], [7.94, 9.549, 4.826], [9.003, 3.487, 8.156], [3.081, 3.233, 0.709], [2.049, 3.77, 8.187], [8.157, 2.583, 0.385], [10.233, 3.044, 5.763], [8.53, 5.346, 10.221], [0.31, 0.324, 5.083], [7.625, 4.337, 2.764]], "O": [[4.947, 0.401, 5.877], [2.296, 8.229, 8.578], [4.321, 5.606, 2.043], [6.134, 0.156, 8.401], [7.391, 7.07, 8.429], [9.784, 5.684, 4.488], [8.534, 1.185, 6.783], [5.489, 8.42, 0.344], [2.844, 9.944, 0.529], [6.384, 5.931, 5.615], [2.708, 5.538, 10.136], [4.303, 5.684, 7.227], [5.618, 9.131, 2.967], [2.4, 1.934, 5.952], [7.614, 9.828, 1.328], [6.292, 1.877, 2.387], [9.97, 6.416, 8.054], [8.857, 1.993, 2.973], [5.433, 4.571, 10.288], [5.36, 8.111, 6.738], [1.802, 6.081, 3.372], [4.054, 7.049, 4.829], [9.381, 9.163, 7.135], [0.167, 9.297, 2.499], [1.617, 5.903, 6.163], [9.413, 8.01, 9.965], [0.972, 0.178, 9.01], [4.418, 3.905, 4.776], [0.733, 8.012, 4.847], [7.628, 3.483, 5.762], [0.419, 3.731, 0.138], [2.468, 9.696, 3.751], [7.424, 7.339, 1.887], [5.043, 2.503, 7.62], [1.517, 2.334, 3.542]], "Si": [[2.008, 3.934, 9.843], [8.812, 2.785, 6.65], [9.073, 10.178, 5.88], [3.98, 4.713, 0.73], [9.037, 3.755, 9.818], [6.458, 8.656, 1.627], [1.019, 1.953, 5.032], [5.005, 6.638, 6.082], [2.511, 9.785, 9.246], [0.874, 9.43, 3.95], [7.68, 2.777, 2.044], [0.968, 6.359, 4.743], [8.778, 6.662, 9.196], [4.952, 0.863, 7.465]], "Sr": [[3.444, 8.118, 2.067], [2.959, 9.08, 6.123], [6.482, 4.554, 8.038], [10.072, 5.432, 1.963], [3.965, 1.673, 3.884], [8.422, 7.207, 5.953], [0.961, 1.366, 1.463], [5.101, 1.689, 0.116], [8.468, 0.444, 9.156]]}}, "structure_relaxed_by_dft": {"cubic_cell_side_angstrom": 10.288, "positions_angstrom": {"Mg": [[0.415, 4.563, 7.18], [5.981, 9.211, 5.026], [0.301, 8.429, 8.401], [3.622, 3.644, 6.631], [6.81, 5.503, 1.266], [6.339, 4.324, 4.494], [2.576, 6.129, 8.127], [9.042, 8.574, 1.477], [9.022, 3.736, 4.229], [1.896, 1.744, 7.862], [5.973, 8.45, 8.665], [3.543, 5.372, 3.839], [7.602, 0.411, 3.156]], "N": [[3.486, 0.407, 8.217], [7.941, 9.493, 4.788], [9.032, 3.388, 8.179], [3.11, 3.226, 0.699], [2.046, 3.795, 8.204], [8.17, 2.562, 0.422], [10.249, 3.042, 5.752], [8.491, 5.308, 10.174], [0.29, 0.324, 5.065], [7.625, 4.336, 2.766]], "O": [[4.957, 0.403, 5.871], [2.266, 8.246, 8.557], [4.313, 5.602, 2.064], [6.143, 0.173, 8.397], [7.441, 7.115, 8.44], [9.788, 5.688, 4.475], [8.479, 1.182, 6.687], [5.488, 8.38, 0.341], [2.82, 9.919, 0.53], [6.369, 5.94, 5.653], [2.703, 5.541, 10.142], [4.286, 5.679, 7.242], [5.639, 9.127, 2.935], [2.407, 1.898, 5.962], [7.594, 9.837, 1.28], [6.288, 1.885, 2.401], [9.981, 6.393, 8.028], [8.844, 1.983, 2.998], [5.429, 4.615, 0.003], [5.329, 8.109, 6.768], [1.786, 6.101, 3.347], [4.049, 7.039, 4.84], [9.379, 9.175, 7.122], [0.188, 9.258, 2.514], [1.636, 5.853, 6.126], [9.514, 7.914, 10.017], [0.963, 0.206, 9.01], [4.41, 3.907, 4.773], [0.743, 8.002, 4.874], [7.663, 3.543, 5.781], [0.424, 3.757, 0.175], [2.475, 9.688, 3.767], [7.471, 7.35, 1.847], [5.053, 2.511, 7.612], [1.551, 2.325, 3.556]], "Si": [[2.014, 3.947, 9.868], [8.822, 2.771, 6.633], [9.054, 10.157, 5.84], [3.988, 4.726, 0.742], [9.033, 3.723, 9.832], [6.471, 8.643, 1.599], [1.031, 1.937, 5.039], [4.986, 6.642, 6.103], [2.496, 9.799, 9.246], [0.885, 9.414, 3.97], [7.686, 2.772, 2.073], [0.973, 6.354, 4.731], [8.81, 6.636, 9.192], [4.963, 0.881, 7.458]], "Sr": [[3.436, 8.108, 2.08], [2.963, 9.114, 6.14], [6.484, 4.553, 8.057], [9.991, 5.574, 1.953], [3.989, 1.689, 3.88], [8.419, 7.195, 5.958], [0.896, 1.401, 1.515], [5.075, 1.616, 0.135], [8.472, 0.571, 9.077]]}}, "run_times": ["a learned potential's quench at 7 K/ps in LAMMPS, 4 melts to a run, 4 runs (395 to 404 atoms): 3,523 to 4,162 s each on 4 vCPUs (AMD EPYC).", "a learned potential's quench of 6 small cells in LAMMPS (81 atoms): 258 s on 4 vCPUs (AMD EPYC).", "r²SCAN relaxation, 6 runs (77 to 83 atoms): 19 to 67 s each on 16 vCPUs (AMD EPYC, Intel Xeon).", "r²SCAN single point, 6 runs (77 to 83 atoms): 6 to 13 s each on 16 vCPUs (AMD EPYC, Intel Xeon).", "HSE06 single point, 6 runs (77 to 83 atoms): 12 to 24 s each on 16 vCPUs (AMD EPYC)."]}